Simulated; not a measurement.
{"series": "Paramagnetic pairs with Sn on a site of Hf in monoclinic HfO₂, at the charge -2", "what_changes": "its partner (a small v is a vacancy)", "about": "These values are gathered from the members' own records, and the series may have further members that aren't given here. A pair of members is compared in the methods that have both. The methods disagree on it if two put it in opposite orders, each by more than any stated margin, and it's otherwise too close to tell if one is within that margin. Signs are counted likewise. A percentage is null where the mean size is within the margin. Agreement between methods doesn't show that they're right.", "quantities": [{"quantity": "the principal hyperfine coupling of ¹⁷⁷Hf, for the shell and along the axis where it's largest in HSE06, in MHz", "methods_and_checks": ["These are calculated by DFT in VASP, in HSE06, a dielectric-dependent PBE0, r²SCAN and PBEsol, all at HSE06's static structure, with no spin–orbit coupling. Even in the hybrids, a small isotropic part can be off by tens of per cent or more for that reason, as each record's tests on radicals show. Each cell has one k-point. For the same spin density a coupling goes as 1/S. Against measured couplings, HSE06's median error in size was 7% for nuclei other than transition-metal guests' own, which passed our check, and 39% for those, which missed it: d³ and d⁵ ions were too small, and the d⁷ and d⁸ ions of Co, Ni and Cu too large."], "members": [{"member": "Nb_Hf, S = 1/2", "note": "the PAW file's error in its metal's a is large", "HSE06": 16.2, "DD-PBE0": 16.6, "r²SCAN": 16.0, "PBEsol": 20.2}, {"member": "W_Hf, S = 1", "note": "the PAW file's error in its metal's a is large", "HSE06": 9.53, "DD-PBE0": 9.7, "r²SCAN": 9.24, "PBEsol": 11.3}], "agreement": {"margin": 1.0, "all methods": {"on_each_member's_sign": {"agree": 2, "disagree": 0}, "on_each_pair's_order": {"agree": 1, "disagree": 0}}, "DD-PBE0 against HSE06": {"on_each_member's_sign": {"agree": 2, "disagree": 0}, "on_each_pair's_order": {"agree": 1, "disagree": 0}, "mean_difference": 0.285, "mean_absolute_difference_as_percent_of_the_mean_size": 2.2, "mean_absolute_difference_in_changes_between_members_as_percent_of_their_mean_size": 3.4}, "r²SCAN against HSE06": {"on_each_member's_sign": {"agree": 2, "disagree": 0}, "on_each_pair's_order": {"agree": 1, "disagree": 0}, "mean_difference": -0.245, "mean_absolute_difference_as_percent_of_the_mean_size": 1.9, "mean_absolute_difference_in_changes_between_members_as_percent_of_their_mean_size": 1.3}, "PBEsol against HSE06": {"on_each_member's_sign": {"agree": 2, "disagree": 0}, "on_each_pair's_order": {"agree": 1, "disagree": 0}, "mean_difference": 2.89, "mean_absolute_difference_as_percent_of_the_mean_size": 22.4, "mean_absolute_difference_in_changes_between_members_as_percent_of_their_mean_size": 33.4}}}, {"quantity": "the principal hyperfine coupling of ¹⁷O, for the shell and along the axis where it's largest in HSE06, in MHz", "methods_and_checks": ["These are calculated by DFT in VASP, in HSE06, a dielectric-dependent PBE0, r²SCAN and PBEsol, all at HSE06's static structure, with no spin–orbit coupling. Even in the hybrids, a small isotropic part can be off by tens of per cent or more for that reason, as each record's tests on radicals show. Each cell has one k-point. For the same spin density a coupling goes as 1/S. Against measured couplings, HSE06's median error in size was 7% for nuclei other than transition-metal guests' own, which passed our check, and 39% for those, which missed it: d³ and d⁵ ions were too small, and the d⁷ and d⁸ ions of Co, Ni and Cu too large."], "members": [{"member": "Nb_Hf, S = 1/2", "note": "the PAW file's error in its metal's a is large", "HSE06": 10.4, "DD-PBE0": 10.3, "r²SCAN": 7.32, "PBEsol": 11.0}, {"member": "W_Hf, S = 1", "note": "the PAW file's error in its metal's a is large", "HSE06": 7.47, "DD-PBE0": 7.31, "r²SCAN": 2.24, "PBEsol": 7.67}], "agreement": {"margin": 1.0, "all methods": {"on_each_member's_sign": {"agree": 2, "disagree": 0}, "on_each_pair's_order": {"agree": 1, "disagree": 0}}, "DD-PBE0 against HSE06": {"on_each_member's_sign": {"agree": 2, "disagree": 0}, "on_each_pair's_order": {"agree": 1, "disagree": 0}, "mean_difference": -0.13, "mean_absolute_difference_as_percent_of_the_mean_size": 1.5, "mean_absolute_difference_in_changes_between_members_as_percent_of_their_mean_size": 2.0}, "r²SCAN against HSE06": {"on_each_member's_sign": {"agree": 2, "disagree": 0}, "on_each_pair's_order": {"agree": 1, "disagree": 0}, "mean_difference": -4.15, "mean_absolute_difference_as_percent_of_the_mean_size": 46.5, "mean_absolute_difference_in_changes_between_members_as_percent_of_their_mean_size": 73.4}, "PBEsol against HSE06": {"on_each_member's_sign": {"agree": 2, "disagree": 0}, "on_each_pair's_order": {"agree": 1, "disagree": 0}, "mean_difference": 0.4, "mean_absolute_difference_as_percent_of_the_mean_size": 4.5, "mean_absolute_difference_in_changes_between_members_as_percent_of_their_mean_size": 13.7}}}]}